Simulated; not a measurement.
{"series": "Slip in fcc Pd", "what_changes": "the fault or slip", "about": "These values are gathered from the members' own records, and the series may have further members that aren't given here. A pair of members is compared in the methods that have both. The methods disagree on it if two put it in opposite orders, each by more than any stated margin, and it's otherwise too close to tell if one is within that margin. Signs are counted likewise. A percentage is null where the mean size is within the margin. Agreement between methods doesn't show that they're right.", "quantities": [{"quantity": "the highest energy on the straight path, in mJ/m²", "methods_and_checks": ["r²SCAN relaxed a member in the DFT code, with plane waves and PAW, and any other functional is a single point on that structure, scaled to its own volume but for HSE06 and TASK. The energy of slip hasn't been checked against measurements."], "members": [{"member": "slip by 1/2[1 -1 0] on (1 1 0)", "r2SCAN": 601.0, "PBEsol": 732.0, "RPBE": 553.0, "LDA": 772.0}, {"member": "slip by 1/2[1 -1 0] on (1 1 1)", "r2SCAN": 467.0, "PBEsol": 570.0, "RPBE": 431.0, "LDA": 603.0}, {"member": "slip by 1/2[1 1 0] on (0 0 1)", "r2SCAN": 687.0, "PBEsol": 828.0, "RPBE": 625.0, "LDA": 866.0}, {"member": "slip by 1/6[1 1 -2] on (1 1 1)", "r2SCAN": 229.0, "PBEsol": 254.0, "RPBE": 195.0, "LDA": 271.0}, {"member": "slip by 1/6[1 1 -2] on (1 1 1), beside an intrinsic fault, as in twinning", "r2SCAN": 294.0, "PBEsol": 325.0, "RPBE": 250.0, "LDA": 348.0}], "agreement": {"margin": 5.0, "all methods": {"on_each_member's_sign": {"agree": 5, "disagree": 0}, "on_each_pair's_order": {"agree": 10, "disagree": 0}}, "PBEsol against r2SCAN": {"on_each_member's_sign": {"agree": 5, "disagree": 0}, "on_each_pair's_order": {"agree": 10, "disagree": 0}, "mean_difference": 86.2, "mean_absolute_difference_as_percent_of_the_mean_size": 18.9, "mean_absolute_difference_in_changes_between_members_as_percent_of_their_mean_size": 27.1}, "RPBE against r2SCAN": {"on_each_member's_sign": {"agree": 5, "disagree": 0}, "on_each_pair's_order": {"agree": 10, "disagree": 0}, "mean_difference": -44.8, "mean_absolute_difference_as_percent_of_the_mean_size": 9.8, "mean_absolute_difference_in_changes_between_members_as_percent_of_their_mean_size": 5.6}, "LDA against r2SCAN": {"on_each_member's_sign": {"agree": 5, "disagree": 0}, "on_each_pair's_order": {"agree": 10, "disagree": 0}, "mean_difference": 116.0, "mean_absolute_difference_as_percent_of_the_mean_size": 25.5, "mean_absolute_difference_in_changes_between_members_as_percent_of_their_mean_size": 32.0}}}]}